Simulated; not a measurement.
{"series": "Core-level shifts of K in litharge-type SnO", "what_changes": "its site, its partner and the charge", "about": "These values are gathered from the members' own records, and the series may have further members that aren't given here. A pair of members is compared in the methods that have both. The methods disagree on it if two put it in opposite orders, each by more than any stated margin, and it's otherwise too close to tell if one is within that margin. Signs are counted likewise. A percentage is null where the mean size is within the margin. Agreement between methods doesn't show that they're right.", "quantities": [{"quantity": "its K 2p shift, against the line of K_Sn(-1) in the same crystal, in eV", "methods_and_checks": ["Each is a ΔSCF shift in VASP, with a whole core hole, on r²SCAN's structure in a cell of 120 sites, and is positive for a higher binding energy. A small v is a vacancy. This method missed its lab check: r²SCAN's shifts of hosts' atoms were a mean 56% off those measured for the same bonds at surfaces, at interfaces and in films, mostly too large at charged defects and too small at neutral ones, and its shifts of guests were 89% off. That of Si–H in silicon had the wrong sign, and no metal's line was checked."], "members": [{"member": "F_O–K_Sn(0)", "note": "The K has 1 F at 2.53 Å and 3 O at 2.59 to 2.64 Å.", "r²SCAN": 0.31, "HSE06": 0.31, "PBEsol": 0.3}, {"member": "K_Sn–H_i(0)", "note": "The K has 4 O at 2.60 to 2.79 Å.", "r²SCAN": 0.48, "HSE06": 0.48, "PBEsol": 0.46}, {"member": "K_Sn–Y_Sn(0)", "note": "The K has 4 O at 2.61 to 2.66 Å.", "r²SCAN": 0.21, "HSE06": 0.21, "PBEsol": 0.21}, {"member": "K_Sn–v_O(+1)", "note": "The K has 3 O at 2.60 to 2.62 Å.", "r²SCAN": 0.77, "HSE06": 0.79, "PBEsol": 0.75}], "agreement": {"margin": 0.1, "all methods": {"on_each_member's_sign": {"agree": 4, "disagree": 0}, "on_each_pair's_order": {"agree": 5, "disagree": 0, "too_close_to_tell": 1}}, "HSE06 against r²SCAN": {"on_each_member's_sign": {"agree": 4, "disagree": 0}, "on_each_pair's_order": {"agree": 5, "disagree": 0, "too_close_to_tell": 1}, "mean_difference": 0.005, "mean_absolute_difference_as_percent_of_the_mean_size": 1.1, "mean_absolute_difference_in_changes_between_members_as_percent_of_their_mean_size": 3.2}, "PBEsol against r²SCAN": {"on_each_member's_sign": {"agree": 4, "disagree": 0}, "on_each_pair's_order": {"agree": 5, "disagree": 0, "too_close_to_tell": 1}, "mean_difference": -0.0125, "mean_absolute_difference_as_percent_of_the_mean_size": 2.8, "mean_absolute_difference_in_changes_between_members_as_percent_of_their_mean_size": 3.8}}}]}